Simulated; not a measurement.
{"series": "The slip by 1/2[1 -1 0] on (1 1 0) in rock-salt TaC, by biaxial strain", "what_changes": "the biaxial strain", "about": "These values are gathered from the members' own records, and the series may have further members that aren't given here. A pair of members is compared in the methods that have both. The methods disagree on it if two put it in opposite orders, each by more than any stated margin, and it's otherwise too close to tell if one is within that margin. Signs are counted likewise. A percentage is null where the mean size is within the margin. Agreement between methods doesn't show that they're right.", "quantities": [{"quantity": "the highest energy on the straight path, in mJ/m²", "methods_and_checks": [{"for": ["−2% of biaxial strain", "+2% of biaxial strain"], "about": "r²SCAN relaxed a member in the DFT code, with plane waves and PAW, and any other functional is a single point on that structure, scaled to its own volume but for HSE06 and TASK. The strain lies in the fault's plane, and the crystal is free along the normal. The energy of slip hasn't been checked against measurements. The effect of strain or of carriers hasn't been checked against measurements."}, {"for": ["none"], "about": "r²SCAN relaxed a member in the DFT code, with plane waves and PAW, and any other functional is a single point on that structure, scaled to its own volume but for HSE06 and TASK. The energy of slip hasn't been checked against measurements."}], "members": [{"member": "−2% of biaxial strain", "r2SCAN": 1640.0, "PBEsol": 1814.0, "RPBE": 1505.0, "LDA": 1869.0}, {"member": "none", "r2SCAN": 1594.0, "PBEsol": 1799.0, "RPBE": 1478.0, "LDA": 1855.0}, {"member": "+2% of biaxial strain", "r2SCAN": 1463.0, "PBEsol": 1687.0, "RPBE": 1371.0, "LDA": 1741.0}], "agreement": {"margin": 5.0, "all methods": {"on_each_member's_sign": {"agree": 3, "disagree": 0}, "on_each_pair's_order": {"agree": 3, "disagree": 0}}, "PBEsol against r2SCAN": {"on_each_member's_sign": {"agree": 3, "disagree": 0}, "on_each_pair's_order": {"agree": 3, "disagree": 0}, "mean_difference": 201.0, "mean_absolute_difference_as_percent_of_the_mean_size": 12.8, "mean_absolute_difference_in_changes_between_members_as_percent_of_their_mean_size": 28.2}, "RPBE against r2SCAN": {"on_each_member's_sign": {"agree": 3, "disagree": 0}, "on_each_pair's_order": {"agree": 3, "disagree": 0}, "mean_difference": -114.0, "mean_absolute_difference_as_percent_of_the_mean_size": 7.3, "mean_absolute_difference_in_changes_between_members_as_percent_of_their_mean_size": 24.3}, "LDA against r2SCAN": {"on_each_member's_sign": {"agree": 3, "disagree": 0}, "on_each_pair's_order": {"agree": 3, "disagree": 0}, "mean_difference": 256.0, "mean_absolute_difference_as_percent_of_the_mean_size": 16.4, "mean_absolute_difference_in_changes_between_members_as_percent_of_their_mean_size": 27.7}}}]}